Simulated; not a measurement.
{"material": "P-4m2 AlInAs₂(001) [zincblende (100)] on I4mm Pb₂ZrTiO₆(110) [perovskite (100)]", "family": "junctions of semiconductors and insulators", "design": {"substrate": "Pb2ZrTiO6", "film": "AlInAs2", "fit": 1}, "method": "One abrupt interface between two stoichiometric slabs in vacuum, at 0 K, with the film strained to the substrate. Indices are on the axes of each space group's standard setting. Each crystal was relaxed beforehand in r²SCAN+rVV10 in VASP. The learned potential PET-MAD ranked its faces and endings, and with D3 chose the arrangement, and but for magnetic metals and some other magnets set the film's thinning and inner displacements and each slab's far face, which DFT holds as they are. r²SCAN+rVV10 in our DFT code (PAW, 480 eV, dipole correction) relaxed up to 6 Å on each side of the interface, and the same atoms of each slab alone, for up to three pairs of endings. The values are those of the pair with the highest work of separation less the cost of its two cuts, which is the potential's less what the bare slabs gain in DFT. A further search with PET-MAD and D3 then tried AlInAs₂(001) with endings that keep alternate atoms of a plane, as on a chessboard. Its best pair of endings was relaxed in the same way, with its next if that was within 0.5 J/m², unless the potential put them over 1.5 J/m² behind the first search's best. They're ranked against single points of the first search's leading pair on that build, whose relaxed bare substrate they use where they share it. In that ranking the cuts' costs are from the bare slabs' DFT energies, with the potential's allowance for one face of a slab having relaxed more than the other. Any lead of under 0.4 J/m² then counts as a tie, as does one against a further pair that rests on the cost of a slab whose two faces are unlike. Band edges are those of the unstrained bulk crystals in HSE06, plus any spin–orbit shift, lined up by the atoms' potentials in each slab's middle, and followed to the interface along any field there. The spin–orbit shifts of Pb₂ZrTiO₆ are HSE06's own, on that build. They're how far the whole zone's edges move, against the mean potential, when the coupling is turned on. The spin–orbit shifts of AlInAs₂ are from r²SCAN in VASP.", "check_against_measurements": {"summary": "The valence offsets were compared with published measurements on 103 pairs, whatever face was measured, and the conduction offsets on 40, many of them derived from measured gaps. They were 0.91 and 0.93 eV off (root mean square). Half of the valence offsets were within 0.38 eV, but 19 missed by over 1 eV, and the worst by 3.9 eV. Sorted afterwards, those with a face that is said to be made neutral by a partly filled plane, or with a warning of a field, did no better than predicting no change, and those with a gap of over 6 eV were about 1.2 eV off. The work and the dipole are unchecked. About a fifth of the library was added after this comparison: most of its magnets, ordered alloys and semimetals, every crystal of over 24 atoms, and those with Pr, Nd or a noble gas.", "properties": {"valence offset": {"bar": "missed, with a mean error in a change of 0.92 eV, against a bar of 0.35 and 1.76 for predicting no change", "least_change_taken_as_resolved": "0.95 eV"}, "conduction offset": {"bar": "missed, with a mean error in a change of 0.70 eV, against a bar of 0.35 and 1.42 for predicting no change", "least_change_taken_as_resolved": "0.95 eV"}}}, "known_limit": "Our DFT code often warns that a k-mesh, which is shifted off Γ, lacks the crystal's symmetry. For 107 bulk crystals with that warning, the HSE06 gaps were within 0.1 eV of VASP's. Its effect on the slabs is untested.", "warnings": ["Under this face, AlInAs₂'s ordered cell has planes with unlike shares of In and Al, where a random alloy's are alike. So its bare levels and the values belong to this ordering and ending, and needn't be the alloy's.", "Pb₂ZrTiO₆ is a small ordered cell, which stands for a crystal whose mixed atoms are usually disordered. Its gap and band edges may differ from a random one's by a few tenths of an eV.", "AlInAs₂ is a small ordered cell, which stands for a crystal whose mixed atoms are usually disordered. Its gap and band edges may differ from a random one's by a few tenths of an eV.", "Nothing tests how far the two crystals would react in time, or whether this interface could be grown. Other faces, endings or oxygen contents can give very different values."], "caution": "Some of these results are doubtful; see the notes after them.", "substrate": {"formula": "Pb2ZrTiO6", "space_group": "I4mm", "lattice_lengths_A": [5.683, 5.683, 8.287], "face": "(110)", "cells_in_the_ending": 1, "outer_planes_before_relaxing": "ZrTiO₄, Pb₂O₂ at 2.0 Å", "on_the_relaxed_bare_face": "each element's outermost atom lies at a depth of 0.0 Å for O, 0.1 Å for Zr, 0.2 Å for Ti and 1.7 Å for Pb", "hse06_gap_eV": 3.11, "r2scan_rvv10_gap_without_spin_orbit_coupling_eV": 2.58, "spin_orbit_coupling_included": true, "bare_ionisation_energy_eV": 5.79, "bare_electron_affinity_eV": 2.68}, "film": {"formula": "AlInAs2", "space_group": "P-4m2", "lattice_lengths_A": [4.14, 4.14, 5.898], "face": "(001)", "cells_in_the_ending": 2, "outer_planes_before_relaxing": "Al, As₂ at 1.3 Å, In₂ at 2.9 Å", "on_the_relaxed_bare_face": "each element's outermost atom lies at a depth of 0.0 Å for Al, 0.0 Å for As and 1.7 Å for In", "note": "The lattice lengths are the unstrained crystal's, and the bare levels the strained film's.", "hse06_gap_eV": 1.4, "r2scan_rvv10_gap_without_spin_orbit_coupling_eV": 1.22, "spin_orbit_coupling_included": true, "bare_ionisation_energy_eV": 5.05, "bare_electron_affinity_eV": 3.66}, "fit": "2 cells of AlInAs₂(001) on 1 of Pb₂ZrTiO₆(110), in 33.3 Å² and 82 atoms; the film is strained by +0.1% and −2.9% in the plane and +1.5% along its normal", "values": {"valence_offset_eV": 2.56, "conduction_offset_eV": 0.84, "work_of_separation_J_per_m2": 1.69, "shortest_distance_across_A": 1.83, "interface_dipole_eV": 1.82, "alignment": "staggered (type II), with the lower conduction edge in Pb₂ZrTiO₆ and the higher valence edge in AlInAs₂"}, "standard_errors": {}, "definitions": {"valence_offset_eV": "The film's valence edge less the substrate's.", "conduction_offset_eV": "The film's conduction edge less the substrate's.", "work_of_separation_J_per_m2": "The energy to part the interface into two relaxed slabs, with the film still strained.", "shortest_distance_across_A": "The shortest distance between an atom of the substrate and one of the film.", "interface_dipole_eV": "How far joining raises the film's levels against the substrate's, from where a common vacuum level puts them."}, "search": ["the learned potential PET-MAD, with D3's dispersion, relaxed 32 placings of 2 pairs of endings in its first search and 48 more in its further one, and has a work of separation of 1.72 J/m² for the reported placing", "Pb₂ZrTiO₆ ends, before relaxing and in one cell of its face, in ZrTiO₄, Pb₂O₂ at 2.0 Å", "AlInAs₂(001) is made neutral by a partly filled outer plane, and ends, before relaxing and in 2 cells of its face, in Al, As₂ at 1.3 Å, In₂ at 2.9 Å", "Pb₂ZrTiO₆'s indices are on its ordered cell's axes, and its (110) is the (100) face of its parent perovskite", "AlInAs₂'s indices are on its ordered cell's axes, and its (001) is the (100) face of its parent zincblende"], "other_endings": ["in the same DFT with Pb₂ZrTiO₆ ending in Pb₂O₂, ZrTiO₄ at 2.1 Å, which ranks 0.45 J/m² behind: valence offset +2.04 eV, conduction offset +0.32 eV, dipole +1.52 eV and work of separation 1.25 J/m², with a bare ionisation energy of 5.57 eV for Pb₂ZrTiO₆ and Al–O nearest across (its joined cell's furthest atom, of Al, moved 0.59 Å; less sure, for a rearranged bare slab)", "in the same functional, on the earlier build, with AlInAs₂ ending in In, As₂ at 1.6 Å, Al₂ at 2.9 Å, which ranks 0.49 J/m² behind: valence offset +1.57 eV, conduction offset −0.15 eV, dipole +0.54 eV and work of separation 1.09 J/m², with a bare ionisation energy of 4.79 eV for AlInAs₂ and In–O nearest across (its joined cell's furthest atom, of In, moved 1.01 Å; less sure, for a rearranged bare slab)", "in the same functional, on the earlier build, with Pb₂ZrTiO₆ ending in Pb₂O₂, ZrTiO₄ at 2.1 Å and AlInAs₂ ending in In, As₂ at 1.6 Å, Al₂ at 2.9 Å, which ranks 0.81 J/m² behind: valence offset +1.88 eV, conduction offset +0.17 eV, dipole +1.07 eV and work of separation 0.77 J/m², with a bare ionisation energy of 5.60 eV for Pb₂ZrTiO₆, a bare ionisation energy of 4.79 eV for AlInAs₂ and In–O nearest across (its joined cell's furthest atom, of In, moved 0.88 Å; less sure, for a rearranged bare slab)", "in the potential alone with AlInAs₂ ending in As, In₂ at 1.6 Å, from a further search, which ranks 1.23 J/m² behind there; it didn't go on to DFT"], "bonding": "shortest distance across 1.83 Å (Al–O, the film's atom first); contacts within 1.17 times their covalent radii and 0.7 Å of both atoms' shortest: Al–O 6.0 per nm² at 1.83–1.84 Å, As–Zr 3.0 per nm² at 2.72 Å, As–Ti 3.0 per nm² at 2.73 Å", "structure": {"cell_A": [[5.772, 0.0, 0.0], [-0.177, 5.769, 0.0], [0.0, 0.0, 56.0]], "symbols": "O Pb Pb O Zr Ti O O O O O Pb Pb O Zr Ti O O O O O Pb Pb O Zr Ti O O O O O Pb Pb O Zr Ti O O O O O Pb Pb O Zr Ti O O O O Al As As In In As As Al Al As As In In As As Al Al As As In In As As Al Al As As In In As As Al", "substrate_atoms": 50, "positions_from_the_learned_potential_A": [[4.8, 1.56, 7.03], [4.1, 3.86, 7.13], [1.29, 1.42, 7.06], [1.71, 3.7, 7.16], [4.5, 1.13, 9.03], [1.47, 4.09, 8.98], [3.43, 2.86, 9.08], [-0.03, 5.16, 8.92], [2.82, 5.53, 8.95], [0.63, 2.26, 9.13], [1.75, 3.92, 10.99], [1.43, 1.33, 11.14], [4.19, 4.09, 11.09], [4.72, 1.11, 11.12], [1.51, 4.14, 13.07], [4.49, 1.24, 13.07], [0.11, 5.5, 13.07], [3.18, 2.52, 13.07], [0.28, 2.45, 13.07], [3.16, 5.42, 13.07], [4.69, 1.05, 15.02], [4.25, 4.28, 15.08], [1.45, 1.39, 15.08], [1.72, 3.93, 15.14], [4.48, 1.25, 17.09], [1.52, 4.12, 17.09], [3.08, 2.61, 17.09], [0.2, 5.4, 17.09], [3.07, 5.33, 17.09], [0.36, 2.53, 17.09], [1.72, 3.93, 19.04], [1.45, 1.39, 19.1], [4.25, 4.28, 19.1], [4.69, 1.05, 19.16], [1.53, 4.12, 21.09], [4.48, 1.28, 21.11], [0.11, 5.48, 21.22], [3.19, 2.55, 21.04], [0.27, 2.45, 21.05], [3.15, 5.44, 21.18], [4.66, 1.26, 23.1], [4.36, 4.23, 23.0], [1.39, 1.34, 23.11], [1.71, 3.76, 23.16], [4.4, 1.1, 25.18], [1.52, 4.27, 24.99], [2.67, 1.97, 25.58], [0.29, 5.54, 24.88], [3.18, 5.15, 24.82], [0.2, 2.69, 25.23], [3.54, 5.37, 48.95], [5.2, 3.77, 48.97], [2.07, 1.21, 48.96], [3.64, 2.49, 47.24], [0.66, 5.37, 47.24], [2.15, 3.93, 45.62], [5.13, 1.05, 45.62], [3.55, 5.37, 44.23], [0.75, 2.49, 44.23], [5.04, 3.94, 42.89], [2.24, 1.05, 42.89], [3.64, 2.49, 41.24], [0.67, 5.38, 41.24], [2.15, 3.93, 39.64], [5.12, 1.05, 39.64], [3.55, 5.37, 38.25], [0.75, 2.49, 38.25], [5.04, 3.94, 36.9], [2.24, 1.05, 36.9], [3.64, 2.49, 35.25], [0.67, 5.38, 35.25], [2.15, 3.93, 33.65], [5.12, 1.05, 33.65], [3.55, 5.37, 32.26], [0.75, 2.49, 32.26], [4.98, 3.87, 30.97], [2.28, 1.09, 30.9], [3.7, 2.51, 29.13], [0.71, 5.24, 29.41], [2.21, 4.13, 27.64], [5.21, 0.86, 27.76], [1.21, 2.13, 26.65]], "relaxed_positions_A": [[4.8, 1.56, 7.03], [4.1, 3.86, 7.13], [1.29, 1.42, 7.06], [1.71, 3.7, 7.16], [4.5, 1.13, 9.03], [1.47, 4.09, 8.98], [3.43, 2.86, 9.08], [-0.03, 5.16, 8.92], [2.82, 5.53, 8.95], [0.63, 2.26, 9.13], [1.75, 3.92, 10.99], [1.43, 1.33, 11.14], [4.19, 4.09, 11.09], [4.72, 1.11, 11.12], [1.51, 4.14, 13.07], [4.49, 1.24, 13.07], [0.11, 5.5, 13.07], [3.18, 2.52, 13.07], [0.28, 2.45, 13.07], [3.16, 5.42, 13.07], [4.69, 1.05, 15.02], [4.25, 4.28, 15.08], [1.45, 1.39, 15.08], [1.72, 3.93, 15.14], [4.48, 1.25, 17.09], [1.52, 4.12, 17.09], [3.08, 2.61, 17.09], [0.2, 5.4, 17.09], [3.07, 5.33, 17.09], [0.36, 2.53, 17.09], [1.72, 3.93, 19.04], [1.45, 1.39, 19.1], [4.25, 4.28, 19.1], [4.69, 1.05, 19.16], [1.52, 4.12, 21.1], [4.49, 1.27, 21.12], [0.11, 5.48, 21.2], [3.19, 2.54, 21.04], [0.27, 2.46, 21.03], [3.16, 5.43, 21.16], [4.66, 1.25, 23.09], [4.34, 4.23, 23.01], [1.41, 1.35, 23.12], [1.73, 3.77, 23.16], [4.4, 1.12, 25.17], [1.52, 4.27, 25.01], [2.66, 2.0, 25.53], [0.3, 5.56, 24.91], [3.17, 5.18, 24.8], [0.19, 2.69, 25.2], [3.54, 5.36, 48.97], [5.2, 3.76, 48.98], [2.07, 1.2, 48.98], [3.64, 2.48, 47.25], [0.66, 5.37, 47.25], [2.15, 3.93, 45.63], [5.12, 1.04, 45.63], [3.55, 5.37, 44.25], [0.75, 2.48, 44.25], [5.04, 3.93, 42.9], [2.24, 1.04, 42.9], [3.64, 2.49, 41.25], [0.66, 5.37, 41.25], [2.15, 3.93, 39.66], [5.12, 1.04, 39.66], [3.55, 5.37, 38.26], [0.75, 2.48, 38.26], [5.04, 3.93, 36.92], [2.24, 1.04, 36.92], [3.64, 2.49, 35.26], [0.66, 5.37, 35.26], [2.15, 3.93, 33.67], [5.12, 1.04, 33.67], [3.55, 5.37, 32.27], [0.75, 2.48, 32.27], [4.99, 3.88, 30.97], [2.29, 1.09, 30.9], [3.7, 2.51, 29.16], [0.71, 5.25, 29.41], [2.21, 4.09, 27.65], [5.18, 0.85, 27.76], [1.19, 2.11, 26.62]], "largest_force_eV_per_A": 0.078}, "notes_on_the_results": {"warnings": ["AlInAs₂'s bare levels, and so the dipole, are those of its partly filled plane, and may be far from a real surface's. So may the line-up, where the crystals hardly bond.", "The crystals have begun to react or mix, and the values include that. These atoms have lost at least half of their shortest bonds to their own crystal, and are bonded to the other: 1 O of Pb₂ZrTiO₆ (from Ti to Al).", "Alone, the slab of AlInAs₂ has rearranged, moving an atom of Al by 1.3 Å. Its bare levels are that slab's, and the work is measured against it.", "The comparison with measurements was made on an earlier build than this pair's runs, and wasn't repeated on theirs.", "The comparison with measurements had no search of the whole zone, and took every spin–orbit shift from r²SCAN, so it doesn't test how the edges of Pb₂ZrTiO₆ are found here."]}, "run_times": ["structure search with the learned potential PET-MAD and D3 (82 atoms): 254 s on 16 vCPUs (AMD EPYC).", "r²SCAN+rVV10 potentials and edges of a bulk crystal in our DFT code, 2 runs (4 to 10 atoms): 4 to 7 s each on 16 vCPUs (AMD EPYC).", "HSE06 band edges of a bulk crystal in our DFT code, 2 runs (4 to 10 atoms): 7 to 39 s each on 16 vCPUs (AMD EPYC, Intel Xeon).", "r²SCAN+rVV10 relaxation of a slab in our DFT code, 5 runs (32 to 82 atoms): 40 to 524 s each on 16 vCPUs (AMD EPYC, Intel Xeon).", "r²SCAN+rVV10 single point of a slab in our DFT code, 5 runs (32 to 82 atoms): 20 to 109 s each on 16 vCPUs (AMD EPYC, Intel Xeon).", "structure search with the learned potential PET-MAD and D3 (82 atoms): 347 s on 16 vCPUs (AMD EPYC).", "r²SCAN+rVV10 single point of a slab in our DFT code, 3 runs (82 atoms): 131 to 204 s each on 16 vCPUs (Intel Xeon).", "r²SCAN+rVV10 single point of a slab in our DFT code, 4 runs (32 to 50 atoms): 34 to 96 s each on 8 vCPUs (AMD EPYC, Intel Xeon).", "potentials and band edges of a bulk crystal in our DFT code, in r²SCAN+rVV10, 2 runs (4 to 10 atoms): 7 to 8 s each on 16 vCPUs (AMD EPYC, Intel Xeon).", "r²SCAN+rVV10 relaxation of a slab in our DFT code, 3 runs (50 to 82 atoms): 131 to 726 s each on 16 vCPUs (AMD EPYC, Intel Xeon).", "r²SCAN+rVV10 relaxation of a slab in our DFT code (32 atoms): 69 s on 8 vCPUs (AMD EPYC).", "energies of bare slabs, with their faces cut and relaxed, in the learned potential PET-MAD with D3, 2 runs (32 to 50 atoms): 26 to 111 s each on 4 vCPUs (AMD EPYC).", "HSE06 band edges of Pb₂ZrTiO₆, at listed points and over the zone, in our DFT code (10 atoms): 21 s on 16 vCPUs (AMD EPYC).", "HSE06 band edges of Pb₂ZrTiO₆ over the zone, without and with spin–orbit coupling, each started from r²SCAN, in our DFT code (10 atoms): 351 s on 16 vCPUs (Intel Xeon).", "HSE06 band edges of AlInAs₂, at listed points and over the zone, in our DFT code (4 atoms): 10 s on 16 vCPUs (AMD EPYC)."]}